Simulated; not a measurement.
{"material": "Fm-3m Ir(110) on P2₁2₁2₁ Ag₂GeO₃(001)", "family": "metals on semiconductors and insulators", "design": {"substrate": "Ag2GeO3", "film": "Ir", "fit": 1}, "method": "One abrupt interface between two stoichiometric slabs in vacuum, at 0 K, with the film strained to the substrate. Indices are on the axes of each space group's standard setting. Each crystal was relaxed beforehand in r²SCAN+rVV10 in VASP. The learned potential PET-MAD ranked its faces and endings, and with D3 chose the arrangement, and but for magnetic metals and some other magnets set the film's thinning and inner displacements and each slab's far face, which DFT holds as they are. r²SCAN+rVV10 in our DFT code (PAW, 480 eV, dipole correction) relaxed up to 6 Å on each side of the interface, and the same atoms of each slab alone, for up to three pairs of endings. The values are those of the pair with the highest work of separation less the cost of its two cuts, which is the potential's less what the bare slabs gain in DFT. Band edges are those of the unstrained bulk crystals in HSE06, plus any spin–orbit shift from r²SCAN in VASP, lined up by the atoms' potentials in each slab's middle, and followed to the interface along any field there.", "check_against_measurements": {"summary": "The barriers were compared with published measurements on 249 pairs, whatever face was measured and with a pair's two barriers related by its measured gap, and were 0.45 eV off for electrons and 0.53 for holes (root mean square), with the largest misses on wide gaps. Their differences between two substrates under one metal beat predicting none, though for electrons only narrowly without the gaps of over 5 eV, but those between two metals on one substrate didn't: they were 0.44 eV off against 0.38, though 70% of those measured at 0.2 eV or more had the right sign. The works were compared with those of 62 pairs, mostly from liquid drops on ceramics or glass and then raised by 28% (the median by which the solid metals' calculated surface energies exceed their liquids' measured surface tensions), and were 0.76 J/m² too high on average, most of all on nitrides, SiC and diamond, and their differences were worse than predicting none (1.04 against 0.54 J/m²). The dipole is unchecked. Where two metals' barriers were calculated to differ by 0.65 eV or more, the measured difference was typically a third of that, so a ranking of metals is the calculation's, and may not hold in real contacts. The 25 electron barriers that were calculated at 0.6 eV or less, with 1.5 eV or more for holes, were 0.5 eV too low on average. About a fifth of the library was added after this comparison: most of its magnets, ordered alloys and semimetals, every crystal of over 24 atoms, and those with Pr, Nd or a noble gas. Eleven electron barriers with those metals, seven of them Cr's, were then 0.77 eV off, or 0.43 without Cr on BN, which was 2.2 eV too low. Three more were stopped unfinished.", "properties": {"electron barrier": {"bar": "missed, with an error in a change of substrate of 0.63 eV, against a bar of 0.40 and 1.31 for predicting no change", "least_change_taken_as_resolved": "0.65 eV"}, "hole barrier": {"bar": "missed, with an error in a change of substrate of 0.80 eV, against a bar of 0.40 and 1.71 for predicting no change", "least_change_taken_as_resolved": "0.8 eV"}}, "failed": {"a barrier's change between two metals on one substrate": "an error of 0.44 eV, against a bar of 0.40 and 0.38 for predicting no change", "work of separation": "an error in a change of 1.04 J/m², against a bar of 0.45 and 0.54 for predicting no change"}}, "known_limit": "Against measurements of liquid metals on crystals with a gap, this method's works of separation did worse than predicting no change. They are those of ideal, clean faces, and can be many times the measured ones, above all on diamond, SiC and nitrides.", "warnings": ["Nothing tests how far the two crystals would react in time, or whether this interface could be grown. Other faces, endings or oxygen contents can give very different values."], "caution": "Some of these results are doubtful; see the notes after them.", "substrate": {"formula": "Ag2GeO3", "space_group": "P2_12_12_1", "lattice_lengths_A": [4.652, 6.931, 10.489], "face": "(001)", "cells_in_the_ending": 1, "outer_planes_before_relaxing": "AgO, Ag at 1.1 Å, GeO₂ at 1.8 Å, GeO₂ at 2.9 Å", "on_the_relaxed_bare_face": "each element's outermost atom lies at a depth of 0.0 Å for O, 0.6 Å for Ag and 1.5 Å for Ge", "hse06_gap_eV": 1.24, "r2scan_rvv10_gap_without_spin_orbit_coupling_eV": 0.4, "spin_orbit_coupling_included": true, "bare_ionisation_energy_eV": 7.03, "bare_electron_affinity_eV": 5.79}, "film": {"formula": "Ir", "space_group": "Fm-3m", "lattice_lengths_A": [3.833, 3.833, 3.833], "face": "(110)", "cells_in_the_ending": 1, "outer_planes_before_relaxing": "Ir, Ir at 1.4 Å, Ir at 2.7 Å", "note": "The lattice lengths are the unstrained crystal's, and the bare levels the strained film's.", "bare_work_function_eV": 4.93}, "fit": "3 cells of Ir(110) on 1 of Ag₂GeO₃(001), with [1-1-2] along [100], in 32.2 Å² and 87 atoms; the film is strained by +4.4% and −0.9% in the plane and −0.5% along its normal", "values": {"electron_barrier_eV": 0.26, "hole_barrier_eV": 0.98, "work_of_separation_J_per_m2": 2.65, "shortest_distance_across_A": 1.95, "interface_dipole_eV": -1.12}, "standard_errors": {"electron_barrier_eV": 0.2, "hole_barrier_eV": 0.2, "interface_dipole_eV": 0.2}, "definitions": {"electron_barrier_eV": "The substrate's conduction edge less the Fermi level.", "hole_barrier_eV": "The Fermi level less the substrate's valence edge.", "work_of_separation_J_per_m2": "The energy to part the interface into two relaxed slabs, with the film still strained.", "shortest_distance_across_A": "The shortest distance between an atom of the substrate and one of the film.", "interface_dipole_eV": "How far joining raises the film's levels against the substrate's, from where a common vacuum level puts them.", "standard_errors": "Rough allowances for tied endings, a field in a slab, charge in r²SCAN's bands or a semimetal's gap on the k-mesh. They aren't statistical, and leave out the method's own error."}, "search": ["the learned potential PET-MAD, with D3's dispersion, relaxed 32 placings, and has a work of separation of 2.56 J/m² for this one", "Ag₂GeO₃ ends, before relaxing and in one cell of its face, in AgO, Ag at 1.1 Å, GeO₂ at 1.8 Å, GeO₂ at 2.9 Å"], "other_endings": [], "bonding": "shortest distance across 1.95 Å (Ir–O, the film's atom first); contacts within 1.17 times their covalent radii and 0.7 Å of both atoms' shortest: Ir–O 3.1 per nm² at 1.95 Å, Ir–Ag 18.6 per nm² at 2.71–2.88 Å", "structure": {"cell_A": [[4.652, 0.0, 0.0], [0.0, 6.931, 0.0], [0.0, 0.0, 51.2]], "symbols": "Ag O Ag Ge O O O O Ge Ag O Ag Ag O Ag Ge O O O O Ge Ag O Ag Ag O Ag Ge O O O O Ge Ag O Ag Ag O Ag Ge O O O O Ge Ag O Ag Ag O Ag Ge O O O O Ge Ag O Ag Ir Ir Ir Ir Ir Ir Ir Ir Ir Ir Ir Ir Ir Ir Ir Ir Ir Ir Ir Ir Ir Ir Ir Ir Ir Ir Ir", "substrate_atoms": 60, "positions_from_the_learned_potential_A": [[2.29, 1.2, 7.49], [1.12, 6.43, 6.85], [4.61, 2.59, 8.25], [0.32, 6.1, 8.31], [3.81, 4.72, 8.35], [4.15, 0.56, 8.96], [2.0, 2.81, 9.25], [1.41, 5.65, 9.69], [2.62, 4.37, 9.65], [2.79, 0.8, 10.53], [3.32, 4.38, 11.27], [0.12, 2.71, 11.48], [4.64, 6.12, 11.92], [1.4, 0.98, 12.13], [1.9, 4.35, 13.03], [2.22, 0.9, 13.68], [3.37, 2.28, 13.71], [3.01, 6.32, 13.94], [0.69, 4.08, 14.76], [1.04, 1.19, 14.99], [4.55, 2.56, 15.02], [4.23, 6.05, 15.67], [3.72, 2.49, 16.57], [2.24, 4.2, 16.72], [2.41, 0.74, 17.23], [0.93, 5.96, 17.38], [0.42, 2.58, 18.28], [0.11, 6.03, 18.92], [3.61, 4.65, 18.96], [3.96, 0.61, 19.18], [1.64, 2.85, 20.01], [1.29, 5.74, 20.23], [2.43, 4.37, 20.27], [2.75, 0.88, 20.91], [3.25, 4.44, 21.81], [0.09, 2.73, 21.96], [4.56, 6.19, 22.47], [1.4, 0.98, 22.62], [1.9, 4.35, 23.52], [2.22, 0.9, 24.17], [3.37, 2.28, 24.2], [3.01, 6.32, 24.43], [0.69, 4.08, 25.25], [1.04, 1.19, 25.48], [4.55, 2.56, 25.51], [4.23, 6.05, 26.15], [3.75, 2.47, 27.06], [2.24, 4.2, 27.19], [2.46, 0.73, 27.74], [0.94, 6.01, 27.84], [0.46, 2.53, 28.81], [0.13, 6.02, 29.39], [3.66, 4.62, 29.28], [3.97, 0.56, 29.8], [1.81, 2.78, 30.53], [1.37, 5.69, 30.62], [2.53, 4.34, 30.65], [2.79, 0.42, 31.71], [3.56, 4.91, 31.94], [0.33, 2.12, 32.16], [2.63, 2.13, 44.35], [0.3, 2.14, 43.18], [2.63, 2.14, 41.78], [0.3, 2.14, 40.41], [2.63, 2.14, 39.1], [0.31, 2.15, 37.76], [2.63, 2.11, 36.41], [0.31, 2.19, 35.04], [2.64, 2.12, 33.82], [4.18, 4.44, 44.35], [1.86, 4.45, 43.18], [4.18, 4.45, 41.78], [1.85, 4.45, 40.41], [4.18, 4.45, 39.1], [1.86, 4.44, 37.75], [4.18, 4.46, 36.37], [1.83, 4.46, 34.98], [4.16, 4.41, 33.76], [1.08, 6.75, 44.35], [3.41, 6.76, 43.18], [1.08, 6.76, 41.78], [3.4, 6.76, 40.41], [1.08, 6.76, 39.1], [3.4, 6.74, 37.76], [1.06, 6.78, 36.4], [3.4, 6.72, 35.01], [1.08, 6.79, 33.82]], "relaxed_positions_A": [[2.29, 1.2, 7.49], [1.12, 6.43, 6.85], [4.61, 2.59, 8.25], [0.32, 6.1, 8.31], [3.81, 4.72, 8.35], [4.15, 0.56, 8.96], [2.0, 2.81, 9.25], [1.41, 5.65, 9.69], [2.62, 4.37, 9.65], [2.79, 0.8, 10.53], [3.32, 4.38, 11.27], [0.12, 2.71, 11.48], [4.64, 6.12, 11.92], [1.4, 0.98, 12.13], [1.9, 4.35, 13.03], [2.22, 0.9, 13.68], [3.37, 2.28, 13.71], [3.01, 6.32, 13.94], [0.69, 4.08, 14.76], [1.04, 1.19, 14.99], [4.55, 2.56, 15.02], [4.23, 6.05, 15.67], [3.72, 2.49, 16.57], [2.24, 4.2, 16.72], [2.41, 0.74, 17.23], [0.93, 5.96, 17.38], [0.42, 2.58, 18.28], [0.11, 6.03, 18.92], [3.61, 4.65, 18.96], [3.96, 0.61, 19.18], [1.64, 2.85, 20.01], [1.29, 5.74, 20.23], [2.43, 4.37, 20.27], [2.75, 0.88, 20.91], [3.25, 4.44, 21.81], [0.09, 2.73, 21.96], [4.56, 6.19, 22.47], [1.4, 0.98, 22.62], [1.9, 4.35, 23.52], [2.22, 0.9, 24.17], [3.37, 2.28, 24.2], [3.01, 6.32, 24.43], [0.69, 4.08, 25.25], [1.04, 1.19, 25.48], [4.55, 2.56, 25.51], [4.23, 6.05, 26.15], [3.74, 2.49, 27.06], [2.23, 4.21, 27.17], [2.47, 0.74, 27.74], [0.95, 6.02, 27.84], [0.46, 2.52, 28.79], [0.14, 6.02, 29.4], [3.67, 4.61, 29.29], [3.99, 0.56, 29.8], [1.78, 2.79, 30.51], [1.4, 5.69, 30.61], [2.54, 4.33, 30.65], [2.74, 0.43, 31.7], [3.6, 4.88, 31.93], [0.33, 2.11, 32.17], [2.61, 2.14, 44.32], [0.28, 2.14, 43.16], [2.61, 2.14, 41.75], [0.28, 2.14, 40.39], [2.61, 2.14, 39.07], [0.28, 2.15, 37.74], [2.62, 2.13, 36.42], [0.29, 2.19, 35.03], [2.62, 2.12, 33.82], [4.16, 4.45, 44.32], [1.83, 4.45, 43.16], [4.16, 4.45, 41.75], [1.83, 4.45, 40.39], [4.16, 4.45, 39.07], [1.83, 4.45, 37.74], [4.16, 4.46, 36.36], [1.81, 4.48, 34.97], [4.14, 4.42, 33.75], [1.06, 6.76, 44.32], [3.38, 6.76, 43.16], [1.06, 6.76, 41.75], [3.38, 6.76, 40.39], [1.06, 6.76, 39.07], [3.38, 6.75, 37.74], [1.05, 6.78, 36.4], [3.39, 6.72, 35.02], [1.07, 6.82, 33.81]], "largest_force_eV_per_A": 0.016}, "notes_on_the_results": {"warnings": ["The Fermi level has reached r²SCAN's own conduction band, whose carriers hold it back, so the barriers are less sure. The edges are read just behind the relaxed atoms.", "The crystals have begun to react or mix, and the values include that. These atoms have lost at least half of their shortest bonds to their own crystal, and are bonded to the other: 1 Ag of Ag₂GeO₃ (from O to Ir)."]}, "run_times": ["structure search with the learned potential PET-MAD and D3 (87 atoms): 265 s on 16 vCPUs (AMD EPYC).", "r²SCAN+rVV10 potentials and edges of a bulk crystal in our DFT code (24 atoms): 10 s on 16 vCPUs (AMD EPYC).", "HSE06 band edges of a bulk crystal in our DFT code (24 atoms): 21 s on 60 vCPUs (AMD EPYC).", "r²SCAN+rVV10 relaxation of a slab in our DFT code, 3 runs (27 to 87 atoms): 50 to 334 s each on 16 vCPUs (Intel Xeon).", "r²SCAN+rVV10 single point of a slab in our DFT code, 3 runs (27 to 87 atoms): 22 to 458 s each on 16 vCPUs (Intel Xeon)."]}